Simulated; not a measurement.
{"film": "amorphous In–Ga–Zn oxide (In:Ga:Zn = 3:1:2)", "defect": "one H in an oxygen vacancy", "series": "Single H atoms in oxygen vacancies in amorphous In–Ga–Zn oxide (In:Ga:Zn = 3:1:2), from site to site", "method": "Plane-wave PAW DFT in our DFT code, at the one k-point (¼, ¼, ¼) and at the film's own fixed lattice. r²SCAN found the structures, with the middle of a smooth cutoff at 330 eV in the searches and then at 540 eV. HSE06, DD-PBE0 and HISS are single points at those structures, at 510 eV. DD-PBE0 has 1/ε∞ = 0.26 of exact exchange, by the film's calculated ε∞, and HISS is a double range-separated hybrid. An even number of electrons was relaxed without spin, and then tested for a lower magnetic state in r²SCAN, but in the hybrids only at saddles with a narrow gap. \"HSE06, relaxed\" is no single point, but has each structure converged again in HSE06. At each charge DFT relaxed starting structures about the site, and for a full shell that stayed there a learned potential proposed more. The lowest form at the site was taken, which needn't be the lowest in the cell. Where hops were searched, it then settled, step by step, into any lower minimum that it reaches with its electrons kept, either over less than 0.2 eV or, if that minimum is no hop away, by a way no higher than its lowest hop. Values are for the settled form unless they say otherwise. Only forms with the H on metal were searched, and a hydroxyl beside trapped electrons may lie lower. Further electrons count as the defect's if a metal within 4.2 Å of the H has a good share of them, so their trap may be a new bond beside it. Some starts at −1 moved metals or an O by 1 to 3 Å to make room for one, and how fast such a form arises is unknown. The learned potential followed up only the first round of those starts, and only where that gave a new or lower form. A hop moves an O or H by over 1.5 Å to another site, or changes what an H is bonded to. It keeps any trapped electrons at every minimum and saddle on its way, and in r²SCAN has a barrier back of at least 0.15 eV. Its barrier is r²SCAN's highest saddle over the start, with no zero-point energy or correction for images. Where it has several, those within 0.1 eV of that one were tested too, and some lower ones, as where its prefactor is large. Its rate adds the waiting time over any of them that lengthens the wait by a quarter or more in some method. An untested one may still be the slowest. A rate is along that one way, and counts no time in any minimum but the start. A hop's end may fall further. A single hop may be undone, so these aren't the activation energies of diffusion. Climbing-image nudged elastic bands (NEBs) ran towards the likeliest neighbouring minima. A saddle was sought at each hump, and any that converged was relaxed down both sides, until saddles, or NEBs with no hump, joined the two ends, or a few rounds had run. The lowest hops found are given, with each sort of end in turn. Rates are from harmonic transition-state theory with quantum modes and no thermal expansion, times Skodje and Truhlar's tunnelling factor for a parabolic barrier. A prefactor is one saddle's rate divided by exp(−barrier/kT), so it includes the zero-point energy, which the barrier leaves out. Every method's rate has r²SCAN's prefactor, in which any other mode within 15 cm⁻¹ of zero counts as 15. The modes are the whole cell's, at the lower cutoff. Structures and charges are r²SCAN's. In, Ga and Zn count as bonded to O within 2.65, 2.35 and 2.5 Å, and to H within 2.45, 2.2 and 2.25. A bond to O is broken or made if it passes that by 0.15 Å on both sides. Coordinates are in Å from the O, the vacant site, the H or the middle of two H.", "film's_making": "The film is modelled by 7 cubic, periodic and stoichiometric cells of 168 atoms, with no surface and no hydrogen of their own. A learned potential cooled each from a melt, at 10 K/ps from 1,900 to 700 K, at no pressure. 1 more of this film's cells was dropped for beginning to crystallise. r²SCAN relaxed the cells to zero pressure, though a cube keeps a shear stress of about 1 GPa, and aged them: it put a vacancy (neutral, and +2) or a proton at each O, or a hydride beside each metal atom, relaxed, undid that and relaxed again, and kept any form that was over 0.04 eV lower with no O–O or metal–metal bond. A wider search can still find lower ones. A sputtered or ALD film isn't made so, and its structure may differ.", "known_errors": "At 34 sites r²SCAN's search was repeated with twice the effort and another seed. Of their 50 lowest barriers, 37 stayed within 0.05 eV. The rest moved by a median of 24%, and three several-fold, mostly as the defect began in another form. At the full cutoff and with opposite finite differences, 12 hops' r²SCAN prefactors moved by 0.08 of a decade (root mean square; 20%), but the harmonic approximation itself wasn't tested. Converged again in cells eight times as large, in r²SCAN at the lower cutoff, 61 barriers moved by 0.10 eV (root mean square; 12% of their mean), and most where the defect rearranges the film widely. Nine more had saddles whose filled level lay over r²SCAN's conduction edge or within 0.3 eV of it, and at least four of those ionised. Even with their electrons kept at the defect, the nine fell by 25% on average (17% in HSE06 at those structures), and two by over 75%. At the same structures, 31 r²SCAN barriers differed in VASP by 0.05 eV (root mean square; 6%). Against the RPA at the same structures, 36 barriers of defects with H were on average 12% lower in r²SCAN, and 7 to 8% in HSE06 and DD-PBE0, while HISS's scattered by 12%. For 24 of bare vacancies, the root mean square difference was 5% in HSE06 and DD-PBE0, 10% in r²SCAN and 14% in HISS.", "lab_check": "We found no measured barrier or rate that is known to be this defect's, so these values are unchecked. Models of films' anneals and transistors' drift that were built on like calculations have missed their tests against measurements.", "cell": {"atoms": "In36 Ga12 Zn24 O96", "side_Å": 12.89, "film's_density_g/cm³": 6.19}, "site": "cell 7, site 103 (In4), an O that was chosen at random, apart from its cell's others", "charges": [{"charge": "+1", "start": {"vacant_O_site_in_the_perfect_film": {"its_metals_(and_how_many_O_each_has)": "In at 2.10 Å (6 O), In at 2.18 Å (6 O), In at 2.21 Å (6 O), In at 2.27 Å (6 O)", "Bader_charge_e": -1.28, "electron's_potential_energy_over_the_mean_at_O_eV": 0.14}, "hydrogen_is": "H on metal", "hydrogen": [{"nearest_O_Å": 2.593, "its_metals": "In at 1.95 Å (5 O), In at 2.14 Å (5 O), In at 2.43 Å (5 O)", "Bader_charge_e": -0.5}]}, "search": "36 relaxations at neighbouring places, 25 NEBs and 34 saddles", "ionising": "It can give electrons to the conduction band, as it becomes a hydroxyl. In r²SCAN the lowest such way found has its top 1.64 eV over the start. That is only an upper bound, and has no rate, since the band lies well over its true edge at this k-point.", "hops": [{"hop": "from H on metal to a hydroxyl", "saddles_on_the_way": 1, "H_moves_Å": [2.29], "film's_change": {"furthest_move": "O by 0.30 Å"}, "saddle": {"its_unstable_mode_moves_most": "H", "hydrogen": [{"nearest_O_Å": 1.398, "next_O_Å": 2.69, "between_those_O_Å": 3.82, "nearest_O's_metals": "Ga at 1.86 Å (4 O), Zn at 2.04 Å (4 O), In at 2.25 Å (5 O)", "its_metals": "In at 2.14 Å (5 O), In at 2.17 Å (5 O), In at 2.43 Å (5 O)", "Bader_charge_e": -0.11}], "atoms_within_3.5_Å_of_the_moving_H_xyz": "H 0.00 0.00 0.00; O 1.13 0.69 0.45; In -1.75 0.29 -1.19; In -0.02 -0.23 2.16; In 0.18 -2.38 -0.43; Zn 0.98 1.99 -1.12; O -0.63 -1.47 -2.15; O -0.88 2.49 -0.93; O 2.31 -1.66 -0.25; Ga 2.86 0.04 0.37; O 0.24 -2.39 1.72; O -0.78 1.80 2.46; O 1.35 0.81 -2.81; O -3.10 1.24 0.17", "imaginary_wavenumber_cm⁻¹": 1354}, "end": {"hydrogen_is": "a hydroxyl", "hydrogen": [{"nearest_O_Å": 0.974, "next_O_Å": 2.34, "between_those_O_Å": 2.7, "nearest_O's_metals": "Ga at 1.90 Å (4 O), Zn at 2.05 Å (4 O), In at 2.55 Å (5 O)", "Bader_charge_e": 0.51}], "trapped_electrons": {"of_the_highest_filled_level": "In with 5 O has 13% (and gains 0.49 e), In with 5 O has 8% (and gains 0.26 e), In with 5 O has 7% (and gains 0.25 e)", "closest_of_those_metals": "In–In at 3.17 Å, against 3.19 in the perfect film"}}, "end_over_the_start_eV": {"r²SCAN": 0.47, "HSE06": 0.39, "DD-PBE0": 0.43, "HISS": 0.62}, "barrier_eV": {"r²SCAN": 1.27, "HSE06": 1.29, "DD-PBE0": 1.32, "HISS": 1.53, "HSE06, relaxed": 1.29}, "barrier's_range_across_methods": {"eV": 0.26, "percent_of_their_mean": 20}, "repeats": [{"method": "Exact exchange with RPA correlation in our DFT code, on r²SCAN's orbitals, with a screening cutoff of 200 eV and at the same k-point and structures. The program warns of so coarse a mesh, but in one InGaZnO₄ cell a 2×2×2 one moved a level and two barriers by under 0.01 eV (about 1% of a barrier).", "barrier_eV": 1.44}], "zero-point_change_eV": -0.06, "rates": {"100 °C": {"prefactor_THz": 440.0, "log10_of_the_rate_per_second": {"r²SCAN": -2.5, "HSE06": -2.8, "DD-PBE0": -3.2, "HISS": -6.0, "HSE06, relaxed": -2.8}, "range_in_decades": 3.5, "H's_rate_over_D's": 4.2}, "250 °C": {"prefactor_THz": 130.0, "log10_of_the_rate_per_second": {"r²SCAN": 1.9, "HSE06": 1.7, "DD-PBE0": 1.4, "HISS": -0.6, "HSE06, relaxed": 1.7}, "range_in_decades": 2.5, "H's_rate_over_D's": 2.1}, "400 °C": {"prefactor_THz": 91.0, "log10_of_the_rate_per_second": {"r²SCAN": 4.5, "HSE06": 4.3, "DD-PBE0": 4.1, "HISS": 2.5, "HSE06, relaxed": 4.3}, "range_in_decades": 2.0, "H's_rate_over_D's": 1.8}}, "notes": ["At the end, relaxing in HSE06 led to another structure, with a move of 2.2 Å, so that has no value."]}, {"hop": "H moves among the metals", "saddles_on_the_way": 2, "at_the_highest": "a rearrangement on the way", "H_moves_Å": [2.98], "film's_change": {"furthest_move": "O by 1.66 Å", "move_over_0.5_Å": "3 O", "bonds_broken": "1 In–O", "bonds_made": "1 Zn–O"}, "saddle": {"its_unstable_mode_moves_most": "H", "hydrogen": [{"nearest_O_Å": 2.664, "its_metals": "Zn at 1.92 Å (5 O), In at 2.11 Å (5 O), In at 2.32 Å (4 O)", "Bader_charge_e": -0.51}], "atoms_within_3.5_Å_of_the_moving_H_xyz": "H 0.00 0.00 0.00; Zn 0.48 -1.80 0.44; In 0.20 1.71 1.21; In -2.30 -0.35 0.12; In 2.48 0.63 -0.68; O -1.38 -1.72 1.49; O -0.82 -2.33 -1.05; O -1.34 2.33 -0.10; O 2.20 1.06 1.35; O 1.35 2.55 -0.66; O 2.26 -1.53 -1.25; O -1.00 0.79 2.81; O 1.43 -1.75 2.13; Ga -0.25 2.95 -1.51; O -2.64 -0.29 -2.06; O -0.87 1.75 -2.78", "imaginary_wavenumber_cm⁻¹": 122}, "end": {"hydrogen_is": "H on metal", "hydrogen": [{"nearest_O_Å": 2.517, "its_metals": "In at 1.80 Å (4 O), In at 2.11 Å (5 O)", "Bader_charge_e": -0.43}]}, "end_over_the_start_eV": {"r²SCAN": 1.18, "HSE06": 1.11, "DD-PBE0": 1.12, "HISS": 1.11, "HSE06, relaxed": 1.1}, "barrier_eV": {"r²SCAN": 1.41, "HSE06": 1.46, "DD-PBE0": 1.47, "HISS": 1.6, "HSE06, relaxed": 1.46}, "barrier's_range_across_methods": {"eV": 0.19, "percent_of_their_mean": 13}, "zero-point_change_eV": -0.03, "other_saddles_that_slow_it": [{"over_r²SCAN's_highest_eV": {"r²SCAN": -0.06, "HSE06": -0.07, "DD-PBE0": -0.08, "HISS": -0.11}, "imaginary_wavenumber_cm⁻¹": 47, "zero-point_change_eV": 0.0, "prefactor_THz": {"100 °C": 1.7, "250 °C": 1.7, "400 °C": 1.7}}], "rates": {"100 °C": {"prefactor_THz": 15.0, "log10_of_the_rate_per_second": {"r²SCAN": -6.2, "HSE06": -6.8, "DD-PBE0": -6.9, "HISS": -8.6, "HSE06, relaxed": -6.9}, "range_in_decades": 2.3, "H's_rate_over_D's": 1.1}, "250 °C": {"prefactor_THz": 13.0, "log10_of_the_rate_per_second": {"r²SCAN": -0.9, "HSE06": -1.3, "DD-PBE0": -1.4, "HISS": -2.6, "HSE06, relaxed": -1.4}, "range_in_decades": 1.6, "H's_rate_over_D's": 1.0}, "400 °C": {"prefactor_THz": 12.0, "log10_of_the_rate_per_second": {"r²SCAN": 2.0, "HSE06": 1.7, "DD-PBE0": 1.6, "HISS": 0.8, "HSE06, relaxed": 1.6}, "range_in_decades": 1.2, "H's_rate_over_D's": 1.0}}, "notes": ["Its rates, and H's over D's (in r²SCAN), count the other saddle given too, while the barrier and the prefactor beside them are those of r²SCAN's highest alone. A height over it is from single points at both saddles, as the search left them, with spin tested only at a narrow gap. Relaxed HSE06 takes HSE06's."]}, {"hop": "from H on metal to a hydroxyl", "saddles_on_the_way": 1, "H_moves_Å": [2.06], "film's_change": {"furthest_move": "O by 0.60 Å", "move_over_0.5_Å": "1 O", "bonds_broken": "2 In–O and 1 Zn–O", "bonds_made": "2 Zn–O"}, "saddle": {"its_unstable_mode_moves_most": "H", "hydrogen": [{"nearest_O_Å": 1.455, "its_metals": "In at 2.12 Å (5 O)", "Bader_charge_e": -0.11}], "atoms_within_3.5_Å_of_the_moving_H_xyz": "H 0.00 0.00 0.00; O -0.12 0.00 1.45; In 1.96 0.50 0.64; In -1.47 -1.74 -1.33; In -0.01 0.99 -2.52; O -1.33 2.04 -1.23; O 2.15 -1.73 0.35; O -1.07 -2.50 0.65; Zn 0.26 -1.92 2.13; O 1.07 2.46 1.07; O -2.86 -0.34 -0.38; Ga -0.55 2.94 0.17; In -2.50 -0.43 1.77; In 2.09 -1.77 -1.77; O -1.67 2.37 1.56; In -0.21 1.70 2.86; O 3.05 1.33 -0.94; O 0.16 -3.00 -1.77", "imaginary_wavenumber_cm⁻¹": 1463}, "end": {"hydrogen_is": "a hydroxyl", "hydrogen": [{"nearest_O_Å": 0.973, "next_O_Å": 2.33, "between_those_O_Å": 3.22, "nearest_O's_metals": "Zn at 2.15 Å (6 O), In at 2.17 Å (5 O), In at 2.25 Å (5 O)", "Bader_charge_e": 0.56}], "trapped_electrons": {"of_the_highest_filled_level": "In with 4 O has 17% (and gains 0.67 e), In with 5 O has 7% (and gains 0.23 e), In with 5 O has 7% (and gains 0.21 e)", "closest_of_those_metals": "In–In at 3.01 Å, against 3.19 in the perfect film"}}, "end_over_the_start_eV": {"r²SCAN": 0.3, "HSE06": 0.16, "DD-PBE0": 0.18, "HISS": 0.3, "HSE06, relaxed": 0.17}, "barrier_eV": {"r²SCAN": 1.47, "HSE06": 1.55, "DD-PBE0": 1.59, "HISS": 1.89, "HSE06, relaxed": 1.55}, "barrier's_range_across_methods": {"eV": 0.42, "percent_of_their_mean": 26}, "zero-point_change_eV": -0.08, "rates": {"100 °C": {"prefactor_THz": 3700.0, "log10_of_the_rate_per_second": {"r²SCAN": -4.3, "HSE06": -5.4, "DD-PBE0": -5.9, "HISS": -10.0, "HSE06, relaxed": -5.3}, "range_in_decades": 5.7, "H's_rate_over_D's": 6.6}, "250 °C": {"prefactor_THz": 680.0, "log10_of_the_rate_per_second": {"r²SCAN": 0.6, "HSE06": -0.1, "DD-PBE0": -0.5, "HISS": -3.4, "HSE06, relaxed": -0.1}, "range_in_decades": 4.1, "H's_rate_over_D's": 2.4}, "400 °C": {"prefactor_THz": 410.0, "log10_of_the_rate_per_second": {"r²SCAN": 3.6, "HSE06": 3.0, "DD-PBE0": 2.7, "HISS": 0.4, "HSE06, relaxed": 3.0}, "range_in_decades": 3.1, "H's_rate_over_D's": 1.9}}}, {"hop": "H moves among the metals", "saddles_on_the_way": 1, "H_moves_Å": [3.89], "film's_change": {"furthest_move": "O by 0.36 Å", "bonds_made": "1 Zn–O"}, "saddle": {"its_unstable_mode_moves_most": "H", "hydrogen": [{"nearest_O_Å": 2.318, "its_metals": "In at 1.85 Å (4 O), In at 1.89 Å (5 O)", "Bader_charge_e": -0.43}], "atoms_within_3.5_Å_of_the_moving_H_xyz": "H 0.00 0.00 0.00; In 1.22 0.93 -1.03; In -1.04 -1.50 0.50; O 1.72 1.09 1.11; O -1.60 -0.68 -1.65; O -2.29 0.17 1.15; Ga 1.75 -0.56 1.92; O 1.45 -0.81 -2.09; O 0.01 -1.21 2.41; O -0.01 -2.98 -0.57; Zn 1.92 -2.24 -0.87; Zn -0.83 0.60 2.92; In -2.90 0.71 -0.81; O 0.07 1.92 -2.50; O 2.49 -1.98 1.00", "imaginary_wavenumber_cm⁻¹": 81}, "end": {"hydrogen_is": "H on metal", "hydrogen": [{"nearest_O_Å": 2.218, "its_metals": "Ga at 1.73 Å (4 O), Zn at 1.79 Å (5 O), In at 2.00 Å (5 O)", "Bader_charge_e": -0.49}]}, "end_over_the_start_eV": {"r²SCAN": 1.53, "HSE06": 1.57, "DD-PBE0": 1.59, "HISS": 1.75, "HSE06, relaxed": 1.57}, "barrier_eV": {"r²SCAN": 1.86, "HSE06": 1.88, "DD-PBE0": 1.89, "HISS": 1.99, "HSE06, relaxed": 1.83}, "barrier's_range_across_methods": {"eV": 0.16, "percent_of_their_mean": 9}, "zero-point_change_eV": 0.01, "rates": {"100 °C": {"prefactor_THz": 1.7, "log10_of_the_rate_per_second": {"r²SCAN": -12.9, "HSE06": -13.1, "DD-PBE0": -13.3, "HISS": -14.7, "HSE06, relaxed": -12.5}, "range_in_decades": 2.2, "H's_rate_over_D's": 0.9}, "250 °C": {"prefactor_THz": 2.0, "log10_of_the_rate_per_second": {"r²SCAN": -5.6, "HSE06": -5.8, "DD-PBE0": -5.9, "HISS": -6.9, "HSE06, relaxed": -5.3}, "range_in_decades": 1.6, "H's_rate_over_D's": 1.0}, "400 °C": {"prefactor_THz": 2.2, "log10_of_the_rate_per_second": {"r²SCAN": -1.6, "HSE06": -1.7, "DD-PBE0": -1.8, "HISS": -2.6, "HSE06, relaxed": -1.3}, "range_in_decades": 1.2, "H's_rate_over_D's": 1.0}}}]}], "note_on_the_runs": "A run of rough relaxations has up to four, with the time of all and the steps of the longest.", "run_times": ["rough r²SCAN relaxations of a search, in our DFT code, 9 runs (168 atoms): 319 to 535 s each on 8 vCPUs (AMD EPYC).", "rough r²SCAN bands, with their saddles and descents, in our DFT code, 25 runs (168 atoms): 314 to 2,304 s each on 8 vCPUs (AMD EPYC, Intel Xeon).", "r²SCAN saddle search and single point, in our DFT code, 5 runs (168 atoms): 273 to 309 s each on 8 vCPUs (AMD EPYC, Intel Xeon).", "single points in HSE06, DD-PBE0, HISS, with the search for lower states, in our DFT code, 6 runs (168 atoms): 40 to 97 s each on one H200.", "HSE06 saddle search and single point, in our DFT code, 3 runs (168 atoms): 46 to 59 s each on one H200.", "r²SCAN relaxation and single point, in our DFT code, 4 runs (168 atoms): 209 to 300 s each on 8 vCPUs (AMD EPYC, Intel Xeon).", "HSE06 relaxation and single point, in our DFT code, 3 runs (168 atoms): 22 to 41 s each on one H200.", "the whole cell's rough r²SCAN force constants, by finite differences, in our DFT code, 4 runs (168 atoms): 178 to 205 s each on one H200.", "single points in HSE06, DD-PBE0, HISS, with the search for lower states, in our DFT code, 2 runs (168 atoms): 43 to 56 s each on one H100.", "HSE06 saddle search and single point, in our DFT code (168 atoms): 40 s on one H100.", "HSE06 relaxation and single point, in our DFT code (168 atoms): 25 s on one H100.", "the whole cell's rough r²SCAN force constants, by finite differences, in our DFT code, 2 runs (168 atoms): 196 to 227 s each on one H100.", "single point with r²SCAN, then the RPA, in our DFT code, 2 runs (168 atoms): 91 to 97 s each on one H200.", "single points in r²SCAN, HSE06, DD-PBE0, HISS, with the search for lower states, in our DFT code, 2 runs (168 atoms): 42 to 46 s each on one H100."]}